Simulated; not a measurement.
{"material": "P4/nmm LiOH(001) on I4/mcm Ba₃SiO₅(001)", "family": "junctions of semiconductors and insulators", "design": {"substrate": "Ba3SiO5", "film": "LiOH", "fit": 1}, "method": "One abrupt interface between two stoichiometric slabs in vacuum, at 0 K, with the film strained to the substrate. Indices are on the axes of each space group's standard setting. Each crystal was relaxed beforehand in r²SCAN+rVV10 in VASP. The learned potential PET-MAD ranked its faces and endings, and with D3 chose the arrangement, and but for magnetic metals and some other magnets set the film's thinning and inner displacements and each slab's far face, which DFT holds as they are. r²SCAN+rVV10 in our DFT code (PAW, 480 eV, dipole correction) relaxed up to 6 Å on each side of the interface, and the same atoms of each slab alone, for up to three pairs of endings. The values are those of the pair with the highest work of separation less the cost of its two cuts, which is the potential's less what the bare slabs gain in DFT. Band edges are those of the unstrained bulk crystals in HSE06, plus any spin–orbit shift from r²SCAN in VASP, lined up by the atoms' potentials in each slab's middle, and followed to the interface along any field there.", "check_against_measurements": {"summary": "The valence offsets were compared with published measurements on 103 pairs, whatever face was measured, and the conduction offsets on 40, many of them derived from measured gaps. They were 0.91 and 0.93 eV off (root mean square). Half of the valence offsets were within 0.38 eV, but 19 missed by over 1 eV, and the worst by 3.9 eV. Sorted afterwards, those with a face that is said to be made neutral by a partly filled plane, or with a warning of a field, did no better than predicting no change, and those with a gap of over 6 eV were about 1.2 eV off. The work and the dipole are unchecked. About a fifth of the library was added after this comparison: most of its magnets, ordered alloys and semimetals, every crystal of over 24 atoms, and those with Pr, Nd or a noble gas.", "properties": {"valence offset": {"bar": "missed, with a mean error in a change of 0.92 eV, against a bar of 0.35 and 1.76 for predicting no change", "least_change_taken_as_resolved": "0.95 eV"}, "conduction offset": {"bar": "missed, with a mean error in a change of 0.70 eV, against a bar of 0.35 and 1.42 for predicting no change", "least_change_taken_as_resolved": "0.95 eV"}}}, "known_limit": "Our DFT code often warns that a k-mesh, which is shifted off Γ, lacks the crystal's symmetry. For 107 bulk crystals with that warning, the HSE06 gaps were within 0.1 eV of VASP's. Its effect on the slabs is untested.", "warnings": ["Nothing tests how far the two crystals would react in time, or whether this interface could be grown. Other faces, endings or oxygen contents can give very different values."], "caution": "Some of these results are doubtful; see the notes after them.", "substrate": {"formula": "Ba3SiO5", "space_group": "I4/mcm", "lattice_lengths_A": [7.252, 7.252, 11.241], "face": "(001)", "cells_in_the_ending": 1, "outer_planes_before_relaxing": "Ba₂O, O₄ at 1.8 Å, Ba₂Si₂ at 2.8 Å (the cut goes through a plane of Ba₄O₂, and leaves it partly filled, with Ba₂O)", "on_the_relaxed_bare_face": "each element's outermost atom lies at a depth of 0.0 Å for O, 0.1 Å for Ba and 2.6 Å for Si", "hse06_gap_eV": 4.94, "r2scan_rvv10_gap_without_spin_orbit_coupling_eV": 3.93, "spin_orbit_coupling_included": true, "bare_ionisation_energy_eV": 2.91, "bare_electron_affinity_eV": -2.03}, "film": {"formula": "LiOH", "space_group": "P4/nmm", "lattice_lengths_A": [3.505, 3.505, 4.086], "face": "(001)", "cells_in_the_ending": 1, "outer_planes_before_relaxing": "H, O at 1.0 Å, Li₂ at 1.8 Å, O at 2.6 Å", "on_the_relaxed_bare_face": "each element's outermost atom lies at a depth of 0.0 Å for H, 1.0 Å for O and 1.7 Å for Li", "note": "The lattice lengths are the unstrained crystal's, and the bare levels the strained film's.", "hse06_gap_eV": 6.19, "r2scan_rvv10_gap_without_spin_orbit_coupling_eV": 4.93, "spin_orbit_coupling_included": false, "bare_ionisation_energy_eV": 6.04, "bare_electron_affinity_eV": -0.14}, "fit": "4 cells of LiOH(001) on 1 of Ba₃SiO₅(001), with [010] along [100], in 52.6 Å² and 192 atoms; the film is strained by +3.5% and +3.5% in the plane and −3.9% along its normal", "values": {"valence_offset_eV": -2.47, "conduction_offset_eV": -1.22, "work_of_separation_J_per_m2": 0.79, "shortest_distance_across_A": 0.97, "interface_dipole_eV": 0.67, "alignment": "staggered (type II), with the lower conduction edge in LiOH and the higher valence edge in Ba₃SiO₅"}, "standard_errors": {}, "definitions": {"valence_offset_eV": "The film's valence edge less the substrate's.", "conduction_offset_eV": "The film's conduction edge less the substrate's.", "work_of_separation_J_per_m2": "The energy to part the interface into two relaxed slabs, with the film still strained.", "shortest_distance_across_A": "The shortest distance between an atom of the substrate and one of the film.", "interface_dipole_eV": "How far joining raises the film's levels against the substrate's, from where a common vacuum level puts them."}, "search": ["the learned potential PET-MAD, with D3's dispersion, relaxed 32 placings, and has a work of separation of 0.84 J/m² for this one", "Ba₃SiO₅ ends, before relaxing and in one cell of its face, in Ba₂O, O₄ at 1.8 Å, Ba₂Si₂ at 2.8 Å (the cut goes through a plane of Ba₄O₂, and leaves it partly filled, with Ba₂O)", "LiOH ends, before relaxing and in one cell of its face, in H, O at 1.0 Å, Li₂ at 1.8 Å, O at 2.6 Å"], "other_endings": [], "bonding": "shortest distance across 0.97 Å (H–O, the film's atom first); contacts within 1.17 times their covalent radii and 0.7 Å of both atoms' shortest: H–O 1.9 per nm² at 0.97 Å, O–Ba 11.4 per nm² at 2.56–3.19 Å, Li–Ba 9.5 per nm² at 3.12–3.24 Å", "structure": {"cell_A": [[7.252, 0.0, 0.0], [0.0, 7.252, 0.0], [0.0, 0.0, 56.0]], "symbols": "Ba Ba O O O O O Ba Ba Si Si O O O O Ba Ba Ba Ba O O O O O O Ba Ba Si Si O O O O Ba Ba Ba Ba O O O O O O Ba Ba Si Si O O O O Ba Ba Ba Ba O O O O O O Ba Ba Si Si O O O O Ba Ba O H O Li Li O H H O Li Li O H H O Li Li O H H O Li Li O H H O Li Li O H H O Li Li O H H O Li Li O H H O Li Li O H H O Li Li O H H O Li Li O H H O Li Li O H H O Li Li O H H O Li Li O H H O Li Li O H H O Li Li O H H O Li Li O H H O Li Li O H H O Li Li O H H O Li Li O H H O Li Li O H", "substrate_atoms": 72, "positions_from_the_learned_potential_A": [[6.09, 1.93, 7.02], [1.16, 5.32, 7.01], [7.24, 7.24, 6.95], [4.51, 1.06, 8.72], [6.27, 4.45, 8.61], [2.74, 6.19, 8.71], [0.99, 2.77, 8.63], [0.0, 0.0, 9.74], [3.63, 3.63, 9.68], [0.0, 3.62, 9.61], [3.63, 7.25, 9.59], [6.38, 2.66, 10.62], [4.6, 6.38, 10.62], [0.88, 4.6, 10.61], [2.65, 0.86, 10.62], [2.31, 5.93, 12.42], [4.94, 1.32, 12.42], [1.32, 2.31, 12.42], [5.93, 4.94, 12.42], [3.63, 3.63, 12.42], [0.0, 0.0, 12.42], [0.93, 4.55, 14.25], [2.7, 0.93, 14.25], [6.32, 2.7, 14.25], [4.55, 6.32, 14.25], [3.63, 3.63, 15.24], [0.0, 0.0, 15.24], [3.63, 0.0, 15.24], [0.0, 3.63, 15.24], [2.7, 6.32, 16.22], [0.93, 2.7, 16.22], [4.55, 0.93, 16.22], [6.32, 4.55, 16.22], [5.93, 2.31, 18.05], [1.32, 4.94, 18.05], [4.94, 5.93, 18.05], [2.31, 1.32, 18.05], [0.0, 0.0, 18.05], [3.63, 3.63, 18.05], [4.55, 0.93, 19.87], [6.32, 4.55, 19.87], [2.7, 6.32, 19.87], [0.93, 2.7, 19.87], [0.0, 0.0, 20.86], [3.63, 3.63, 20.86], [0.0, 3.63, 20.86], [3.63, 0.0, 20.86], [6.32, 2.7, 21.84], [4.55, 6.32, 21.84], [0.93, 4.55, 21.84], [2.7, 0.93, 21.84], [2.31, 5.93, 23.64], [4.94, 1.34, 23.69], [1.31, 2.32, 23.7], [5.94, 4.93, 23.68], [3.6, 3.62, 23.57], [0.01, 0.02, 23.75], [0.97, 4.48, 25.46], [2.86, 1.04, 25.61], [6.23, 2.81, 25.5], [4.46, 6.25, 25.37], [3.52, 3.71, 26.34], [0.03, 7.23, 26.41], [3.73, 7.2, 26.49], [7.22, 3.66, 26.52], [2.72, 6.34, 27.47], [0.84, 2.62, 27.43], [4.84, 0.6, 27.49], [6.4, 4.78, 27.38], [4.92, 5.74, 29.21], [2.34, 1.25, 29.1], [4.11, 3.17, 28.87], [1.77, 2.23, 49.05], [1.77, 2.24, 48.09], [7.21, 2.24, 47.3], [1.77, 0.42, 47.3], [7.21, 0.42, 46.51], [7.2, 0.42, 45.55], [1.78, 2.22, 45.14], [1.79, 2.23, 44.18], [7.22, 2.23, 43.39], [1.78, 0.41, 43.39], [7.22, 0.41, 42.6], [7.22, 0.41, 41.64], [1.78, 2.23, 41.21], [1.79, 2.23, 40.25], [7.22, 2.23, 39.46], [1.78, 0.41, 39.46], [7.22, 0.41, 38.67], [7.22, 0.41, 37.71], [1.78, 2.23, 37.28], [1.79, 2.23, 36.32], [7.22, 2.23, 35.53], [1.78, 0.41, 35.53], [7.22, 0.41, 34.74], [7.19, 0.43, 33.78], [1.44, 2.35, 33.39], [1.61, 2.23, 32.45], [7.16, 2.23, 31.54], [1.95, 0.39, 32.11], [7.03, 0.45, 30.48], [6.63, 0.87, 29.71], [5.39, 2.23, 49.05], [5.4, 2.24, 48.09], [3.58, 2.24, 47.3], [5.39, 0.42, 47.3], [3.58, 0.42, 46.51], [3.57, 0.42, 45.55], [5.4, 2.22, 45.14], [5.41, 2.23, 44.18], [3.6, 2.23, 43.39], [5.41, 0.41, 43.39], [3.6, 0.41, 42.6], [3.6, 0.41, 41.64], [5.41, 2.23, 41.21], [5.41, 2.23, 40.25], [3.6, 2.23, 39.46], [5.41, 0.41, 39.46], [3.6, 0.41, 38.67], [3.6, 0.41, 37.71], [5.41, 2.23, 37.28], [5.41, 2.23, 36.32], [3.6, 2.23, 35.53], [5.41, 0.41, 35.53], [3.6, 0.41, 34.74], [3.71, 0.4, 33.78], [5.63, 2.17, 33.49], [5.52, 2.22, 32.54], [3.6, 2.18, 31.99], [5.29, 0.45, 31.75], [3.54, 0.37, 31.14], [4.84, 2.58, 28.64], [1.77, 5.86, 49.05], [1.77, 5.86, 48.09], [7.21, 5.86, 47.3], [1.77, 4.05, 47.3], [7.21, 4.05, 46.51], [7.2, 4.04, 45.55], [1.78, 5.85, 45.14], [1.79, 5.85, 44.18], [7.22, 5.85, 43.39], [1.78, 4.04, 43.39], [7.22, 4.04, 42.6], [7.22, 4.04, 41.64], [1.78, 5.85, 41.21], [1.79, 5.85, 40.25], [7.22, 5.85, 39.46], [1.78, 4.04, 39.46], [7.22, 4.04, 38.67], [7.22, 4.04, 37.71], [1.78, 5.85, 37.28], [1.79, 5.85, 36.32], [7.22, 5.85, 35.53], [1.78, 4.04, 35.53], [7.22, 4.04, 34.74], [7.18, 4.03, 33.78], [1.36, 5.72, 33.44], [1.59, 5.84, 32.52], [7.25, 5.91, 31.45], [1.72, 4.06, 31.69], [7.15, 4.06, 30.69], [0.01, 3.93, 29.74], [5.39, 5.86, 49.05], [5.4, 5.86, 48.09], [3.58, 5.86, 47.3], [5.39, 4.05, 47.3], [3.58, 4.05, 46.51], [3.57, 4.04, 45.55], [5.4, 5.85, 45.14], [5.41, 5.85, 44.18], [3.6, 5.85, 43.39], [5.41, 4.04, 43.39], [3.6, 4.04, 42.6], [3.6, 4.04, 41.64], [5.41, 5.85, 41.21], [5.41, 5.85, 40.25], [3.6, 5.85, 39.46], [5.41, 4.04, 39.46], [3.6, 4.04, 38.67], [3.6, 4.04, 37.71], [5.41, 5.85, 37.28], [5.41, 5.85, 36.32], [3.6, 5.85, 35.53], [5.41, 4.04, 35.53], [3.6, 4.04, 34.74], [3.57, 4.03, 33.78], [5.73, 5.93, 33.37], [5.56, 5.87, 32.42], [3.53, 5.88, 31.98], [5.43, 4.02, 31.87], [3.59, 4.08, 31.23], [3.77, 3.65, 30.36]], "relaxed_positions_A": [[6.09, 1.93, 7.02], [1.16, 5.32, 7.01], [7.24, 7.24, 6.95], [4.51, 1.06, 8.72], [6.27, 4.45, 8.61], [2.74, 6.19, 8.71], [0.99, 2.77, 8.63], [0.0, 0.0, 9.74], [3.63, 3.63, 9.68], [0.0, 3.62, 9.61], [3.63, 7.25, 9.59], [6.38, 2.66, 10.62], [4.6, 6.38, 10.62], [0.88, 4.6, 10.61], [2.65, 0.86, 10.62], [2.31, 5.93, 12.42], [4.94, 1.32, 12.42], [1.32, 2.31, 12.42], [5.93, 4.94, 12.42], [3.63, 3.63, 12.42], [0.0, 0.0, 12.42], [0.93, 4.55, 14.25], [2.7, 0.93, 14.25], [6.32, 2.7, 14.25], [4.55, 6.32, 14.25], [3.63, 3.63, 15.24], [0.0, 0.0, 15.24], [3.63, 0.0, 15.24], [0.0, 3.63, 15.24], [2.7, 6.32, 16.22], [0.93, 2.7, 16.22], [4.55, 0.93, 16.22], [6.32, 4.55, 16.22], [5.93, 2.31, 18.05], [1.32, 4.94, 18.05], [4.94, 5.93, 18.05], [2.31, 1.32, 18.05], [0.0, 0.0, 18.05], [3.63, 3.63, 18.05], [4.55, 0.93, 19.87], [6.32, 4.55, 19.87], [2.7, 6.32, 19.87], [0.93, 2.7, 19.87], [0.0, 0.0, 20.86], [3.63, 3.63, 20.86], [0.0, 3.63, 20.86], [3.63, 0.0, 20.86], [6.32, 2.7, 21.84], [4.55, 6.32, 21.84], [0.93, 4.55, 21.84], [2.7, 0.93, 21.84], [2.32, 5.94, 23.64], [4.94, 1.34, 23.68], [1.31, 2.32, 23.7], [5.95, 4.92, 23.67], [3.6, 3.62, 23.59], [0.02, 0.01, 23.76], [0.97, 4.47, 25.47], [2.86, 1.05, 25.64], [6.23, 2.8, 25.5], [4.49, 6.28, 25.35], [3.53, 3.73, 26.34], [0.01, 7.22, 26.39], [3.74, 7.2, 26.49], [7.22, 3.66, 26.53], [2.76, 6.3, 27.46], [0.82, 2.62, 27.46], [4.84, 0.59, 27.52], [6.37, 4.78, 27.37], [4.91, 5.73, 29.21], [2.35, 1.26, 29.04], [4.11, 3.18, 28.87], [1.75, 2.23, 49.17], [1.75, 2.23, 48.21], [7.19, 2.24, 47.42], [1.75, 0.42, 47.41], [7.19, 0.42, 46.62], [7.18, 0.41, 45.66], [1.76, 2.22, 45.25], [1.77, 2.22, 44.3], [7.21, 2.22, 43.51], [1.77, 0.41, 43.51], [7.21, 0.41, 42.72], [7.21, 0.41, 41.75], [1.77, 2.22, 41.33], [1.77, 2.22, 40.37], [7.21, 2.22, 39.58], [1.77, 0.41, 39.58], [7.21, 0.41, 38.79], [7.21, 0.41, 37.82], [1.77, 2.22, 37.4], [1.77, 2.22, 36.44], [7.21, 2.22, 35.65], [1.77, 0.41, 35.65], [7.21, 0.41, 34.86], [7.22, 0.44, 33.9], [1.43, 2.35, 33.42], [1.58, 2.23, 32.48], [7.13, 2.23, 31.56], [1.89, 0.39, 32.03], [7.03, 0.45, 30.55], [6.67, 0.84, 29.74], [5.38, 2.23, 49.17], [5.38, 2.23, 48.21], [3.57, 2.24, 47.42], [5.38, 0.42, 47.41], [3.57, 0.42, 46.62], [3.56, 0.41, 45.66], [5.39, 2.22, 45.25], [5.4, 2.22, 44.3], [3.58, 2.22, 43.51], [5.4, 0.41, 43.51], [3.58, 0.41, 42.72], [3.58, 0.41, 41.75], [5.4, 2.22, 41.33], [5.4, 2.22, 40.37], [3.58, 2.22, 39.58], [5.4, 0.41, 39.58], [3.58, 0.41, 38.79], [3.58, 0.41, 37.82], [5.4, 2.22, 37.4], [5.4, 2.22, 36.44], [3.58, 2.22, 35.65], [5.4, 0.41, 35.65], [3.58, 0.41, 34.86], [3.64, 0.4, 33.9], [5.62, 2.15, 33.54], [5.5, 2.22, 32.59], [3.58, 2.18, 31.99], [5.29, 0.46, 31.75], [3.52, 0.38, 31.14], [4.86, 2.61, 28.65], [1.75, 5.85, 49.17], [1.75, 5.86, 48.21], [7.19, 5.86, 47.42], [1.75, 4.05, 47.41], [7.19, 4.05, 46.62], [7.18, 4.04, 45.66], [1.76, 5.84, 45.25], [1.77, 5.85, 44.3], [7.21, 5.85, 43.51], [1.77, 4.04, 43.51], [7.21, 4.04, 42.72], [7.21, 4.04, 41.75], [1.77, 5.85, 41.33], [1.77, 5.85, 40.37], [7.21, 5.85, 39.58], [1.77, 4.04, 39.58], [7.21, 4.04, 38.79], [7.21, 4.04, 37.82], [1.77, 5.85, 37.4], [1.77, 5.85, 36.44], [7.21, 5.85, 35.65], [1.77, 4.04, 35.65], [7.21, 4.04, 34.86], [7.16, 4.03, 33.9], [1.36, 5.74, 33.48], [1.57, 5.85, 32.55], [7.22, 5.91, 31.48], [1.7, 4.07, 31.69], [7.11, 4.07, 30.72], [-0.03, 3.93, 29.77], [5.38, 5.85, 49.17], [5.38, 5.86, 48.21], [3.57, 5.86, 47.42], [5.38, 4.05, 47.41], [3.57, 4.05, 46.62], [3.56, 4.04, 45.66], [5.39, 5.84, 45.25], [5.4, 5.85, 44.3], [3.58, 5.85, 43.51], [5.4, 4.04, 43.51], [3.58, 4.04, 42.72], [3.58, 4.04, 41.75], [5.4, 5.85, 41.33], [5.4, 5.85, 40.37], [3.58, 5.85, 39.58], [5.4, 4.04, 39.58], [3.58, 4.04, 38.79], [3.58, 4.04, 37.82], [5.4, 5.85, 37.4], [5.4, 5.85, 36.44], [3.58, 5.85, 35.65], [5.4, 4.04, 35.65], [3.58, 4.04, 34.86], [3.58, 4.03, 33.9], [5.71, 5.96, 33.41], [5.53, 5.88, 32.47], [3.51, 5.89, 32.0], [5.41, 4.02, 31.89], [3.57, 4.09, 31.25], [3.75, 3.65, 30.38]], "largest_force_eV_per_A": 0.046}, "notes_on_the_results": {"warnings": ["Alone, the slab of Ba₃SiO₅ has states deep in its gap, as a face that isn't fully reconstructed does. Its bare levels, the dipole and the work may therefore be far from a real surface's, and so may the line-up where the crystals hardly bond.", "The joined cell has rearranged, moving an atom of H in LiOH by 2.9 Å, and another search could end elsewhere.", "The crystals have begun to react or mix, and the values include that. These atoms have lost at least half of their shortest bonds to their own crystal, and are bonded to the other: 1 O of LiOH (from H to Ba) and 1 H of LiOH (from O to O)."]}, "run_times": ["structure search with the learned potential PET-MAD and D3 (192 atoms): 604 s on 16 vCPUs (AMD EPYC).", "r²SCAN+rVV10 potentials and edges of a bulk crystal in our DFT code, 2 runs (6 to 18 atoms): 3 to 9 s each on 16 vCPUs (AMD EPYC).", "HSE06 band edges of a bulk crystal in our DFT code, 2 runs (6 to 18 atoms): 5 to 22 s each on 16 vCPUs (AMD EPYC, Intel Xeon).", "r²SCAN+rVV10 relaxation of a slab in our DFT code, 3 runs (72 to 192 atoms): 26 to 394 s each on 16 vCPUs (Intel Xeon).", "r²SCAN+rVV10 single point of a slab in our DFT code, 3 runs (72 to 192 atoms): 45 to 314 s each on 16 vCPUs (Intel Xeon)."]}